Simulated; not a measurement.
{"film": "amorphous In₂O₃", "defect": "one added Cl", "series": "Added Cl atoms in amorphous In₂O₃, from site to site", "method": "Plane-wave PAW DFT in our DFT code, at the one k-point (¼, ¼, ¼) and at the film's own fixed lattice. r²SCAN found the structures, with the middle of a smooth cutoff at 330 eV in the searches and then at 540 eV. HSE06, DD-PBE0 and HISS are single points at those structures, at 510 eV. DD-PBE0 has 1/ε∞ = 0.243 of exact exchange, by the film's calculated ε∞, and HISS is a double range-separated hybrid. An even number of electrons was relaxed without spin, and then tested for a lower magnetic state in r²SCAN, but not in the hybrids. \"HSE06, relaxed\" is no single point, but has each structure converged again in HSE06. At each charge DFT relaxed starting structures about the site. Where a first round of those gave a form of the wanted sort, with an even number of electrons, a learned potential proposed more. The lowest form of that sort was taken, which needn't be the lowest in the cell. Where hops were searched, it then settled, step by step, into any lower minimum that it reaches with its charge kept, either over less than 0.2 eV or, if that minimum is no hop away, by a way no higher than its lowest hop. The film wasn't annealed about it. Only the ion Cl⁻ was searched, between the film's atoms or in the place of an O that it pushes out. The first starts lay within about 3.5 Å of the chosen O, and were followed wherever they relaxed to. A hop moves the defect by over 1.5 Å, or changes which anions are bonded to each other. It keeps its charge all the way, and in r²SCAN has a barrier back of at least 0.15 eV. Ways on which the charge leaves for a band weren't aimed at, and don't count. A move of under 2.5 Å counts only if the ion both loses a metal and gains one. Changing places with an O was hardly searched. A hop may only cross the void that it's in, and leaving that can take several times as much, so the lowest doesn't show how mobile it is. A hop's barrier is r²SCAN's highest saddle over the start, with no zero-point energy or correction for images. Where it has several, those within 0.1 eV of that one were tested too, and some lower ones, as where its prefactor is large. Its rate adds the waiting time over any of them that lengthens the wait by a quarter or more in some method. An untested one may still be the slowest. A rate is along that one way, and counts no time in any minimum but the start. A hop's end may fall further. A single hop may be undone, so these aren't the activation energies of diffusion. Climbing-image nudged elastic bands (NEBs) ran towards the likeliest neighbouring minima. A saddle was sought at each hump, and any that converged was relaxed down both sides, until saddles, or NEBs with no hump, joined the two ends, or a few rounds had run. The lowest hops found are given, with each sort of end in turn. Rates are from harmonic transition-state theory with quantum modes and no thermal expansion, times Skodje and Truhlar's tunnelling factor for a parabolic barrier. A prefactor is one saddle's rate divided by exp(−barrier/kT), so it includes the zero-point energy, which the barrier leaves out. Every method's rate has r²SCAN's prefactor, in which any other mode within 15 cm⁻¹ of zero counts as 15. The modes are the whole cell's, at the lower cutoff. Structures and charges are r²SCAN's. A way that was still unjoined after a few rounds of NEBs was dropped, unless those put it under every joined hop, in which case more were run. In, Ga and Zn count as bonded to O, F or N within 2.65, 2.35 and 2.5 Å, and to Cl within 0.35 more. Two anions are bonded within 2.1 Å, or 2.3 with Cl. A metal's count of O leaves out an added O₂. Its bond to O is broken or made if it passes that length by 0.15 Å on both sides.", "film's_making": "The film is modelled by 7 cubic, periodic and stoichiometric cells of 180 atoms, with no surface and no hydrogen of their own. A learned potential cooled each from a melt, at 30 K/ps from 1,900 to 700 K, at no pressure. Most compositions were cooled more slowly, but those like this one then tend to crystallise. 5 more of this film's cells were dropped for beginning to crystallise. r²SCAN relaxed the cells to zero pressure, though a cube keeps a shear stress of about 1 GPa, and aged them: it put a vacancy (neutral, and +2) or a proton at each O, or a hydride beside each metal atom, relaxed, undid that and relaxed again, and kept any form that was over 0.04 eV lower with no O–O or metal–metal bond. A wider search can still find lower ones. A sputtered or ALD film isn't made so, and its structure may differ.", "known_errors": "At 14 sites of seven such defects in two compositions, r²SCAN's search was repeated with about twice the starts and paths. Two, of F and Cl in an O's place, found lower starts and hadn't ended. Of the others' 14 lowest barriers, eight stayed within 0.05 eV, and six fell, by 3 to 23%, so a lower hop is often missed. Converged again in cells four times as large, in r²SCAN at the lower cutoff, 13 barriers moved by 0.06 eV (root mean square; 4% of their mean), and one of them by about 20%. Another, which moves 26 atoms, didn't converge there. At the same structures, 94 r²SCAN barriers, none of them O₂'s, differed in VASP by 0.05 eV (root mean square; 4% of their mean), and the oxide ion's by 9%. Against the RPA at the same structures, 131 barriers of F, Cl, N₂ and the oxide ion differed by 8% in r²SCAN, 4% in HSE06, 5% in DD-PBE0 and 14% in HISS (root mean squares, over their mean of 1.3 eV). These defects' prefactors weren't tested, and nor was the harmonic approximation.", "lab_check": "We know of no measured barrier or rate that is surely this defect's, so these values are unchecked.", "cell": {"atoms": "In72 O108", "side_Å": 13.45, "film's_density_g/cm³": 6.77}, "site": "cell 6, site 162, an O that was chosen at random, apart from its cell's others", "charges": [{"charge": "−1", "start": {"it_is": "a chloride ion", "its_anions": [{"atom": "Cl", "its_metals_(and_how_many_O_each_has)": "In at 2.67 Å (5 O), In at 2.73 Å (4 O), In at 2.75 Å (6 O), In at 2.77 Å (5 O), In at 2.90 Å (5 O)", "Bader_charge_e": -0.69}]}, "search": "21 relaxations at neighbouring places, 41 NEBs and 13 saddles, some of which may be the same", "hops": [{"hop": "Cl moves to another place", "its_move_Å": 2.68, "its_metals": {"kept": "In2", "lost": "In3", "gained": "In2"}, "saddles_on_the_way": 1, "film's_change": {"furthest_move": "Cl by 2.68 Å", "move_over_0.5_Å": "1 Cl, 10 O and 4 In", "bonds_broken": "8 In–O", "bonds_made": "8 In–O"}, "saddle": {"its_unstable_mode_moves_most": "Cl", "its_anions": [{"atom": "Cl", "its_metals_(and_how_many_O_each_has)": "In at 2.39 Å (4 O), In at 2.62 Å (5 O), In at 2.96 Å (6 O)", "Bader_charge_e": -0.64}], "atoms_within_3.5_Å_of_the_moving_Cl_xyz": "Cl 0.00 0.00 0.00; In 1.82 -1.53 -0.19; In -2.01 -0.42 1.63; O -2.63 0.63 -0.31; O 0.01 2.64 -0.66; O 2.78 0.64 0.07; O 0.20 -2.90 -0.41; In -1.56 1.70 -1.86; O -0.48 -1.52 2.60; O 2.12 -0.85 -2.18; O -1.78 1.73 1.98; In 1.96 2.46 0.70; In -1.72 -2.56 -1.30; O -2.35 -2.34 0.71", "imaginary_wavenumber_cm⁻¹": 70}, "end": {"it_is": "a chloride ion", "its_anions": [{"atom": "Cl", "its_metals_(and_how_many_O_each_has)": "In at 2.51 Å (5 O), In at 2.72 Å (5 O), In at 2.87 Å (5 O), In at 2.95 Å (6 O)", "Bader_charge_e": -0.66}]}, "end_over_the_start_eV": {"r²SCAN": 0.69, "HSE06": 0.86, "DD-PBE0": 0.85, "HISS": 1.08, "HSE06, relaxed": 0.86}, "barrier_eV": {"r²SCAN": 1.35, "HSE06": 1.47, "DD-PBE0": 1.47, "HISS": 1.67, "HSE06, relaxed": 1.44}, "barrier's_range_across_methods": {"eV": 0.33, "percent_of_their_mean": 22}, "zero-point_change_eV": -0.05, "rates": {"100 °C": {"prefactor_THz": 69.0, "log10_of_the_rate_per_second": {"r²SCAN": -4.4, "HSE06": -6.1, "DD-PBE0": -6.0, "HISS": -8.8, "HSE06, relaxed": -5.6}, "range_in_decades": 4.4}, "250 °C": {"prefactor_THz": 59.0, "log10_of_the_rate_per_second": {"r²SCAN": 0.8, "HSE06": -0.4, "DD-PBE0": -0.4, "HISS": -2.4, "HSE06, relaxed": -0.1}, "range_in_decades": 3.1}, "400 °C": {"prefactor_THz": 56.0, "log10_of_the_rate_per_second": {"r²SCAN": 3.6, "HSE06": 2.7, "DD-PBE0": 2.8, "HISS": 1.2, "HSE06, relaxed": 3.0}, "range_in_decades": 2.4}}, "notes": ["Much of the cell rearranges on the way, so its barrier and prefactor may depend strongly on the cell's size."]}, {"hop": "Cl moves to another place", "its_move_Å": 3.53, "its_metals": {"kept": "In2", "lost": "In3", "gained": "In2"}, "saddles_on_the_way": 3, "film's_change": {"furthest_move": "Cl by 3.53 Å", "move_over_0.5_Å": "1 Cl, 7 O and 6 In", "bonds_broken": "10 In–O", "bonds_made": "8 In–O"}, "saddle": {"its_unstable_mode_moves_most": "Cl", "its_anions": [{"atom": "Cl", "its_metals_(and_how_many_O_each_has)": "In at 2.52 Å (4 O), In at 2.54 Å (4 O), In at 2.60 Å (6 O)", "Bader_charge_e": -0.66}], "atoms_within_3.5_Å_of_the_moving_Cl_xyz": "Cl 0.00 0.00 0.00; In 1.21 0.60 2.13; In 0.88 -1.64 -1.72; In -1.86 1.17 -1.39; O -0.57 -0.51 -2.69; O 0.99 -1.45 2.29; O -2.35 1.55 0.74; O -0.74 2.97 -1.02; O 2.56 -1.90 -0.52; O 0.87 2.74 1.81; O 3.14 0.45 1.38", "imaginary_wavenumber_cm⁻¹": 72}, "end": {"it_is": "a chloride ion", "its_anions": [{"atom": "Cl", "its_metals_(and_how_many_O_each_has)": "In at 2.58 Å (4 O), In at 2.69 Å (6 O), In at 2.71 Å (4 O), In at 2.89 Å (6 O)", "Bader_charge_e": -0.67}]}, "end_over_the_start_eV": {"r²SCAN": 1.49, "HSE06": 1.49, "DD-PBE0": 1.49, "HISS": 1.57, "HSE06, relaxed": 1.47}, "barrier_eV": {"r²SCAN": 1.65, "HSE06": 1.55, "DD-PBE0": 1.56, "HISS": 1.54, "HSE06, relaxed": 1.54}, "barrier's_range_across_methods": {"eV": 0.11, "percent_of_their_mean": 7}, "zero-point_change_eV": 0.04, "rates": {"100 °C": {"prefactor_THz": 1.8, "log10_of_the_rate_per_second": {"r²SCAN": -10.0, "HSE06": -8.7, "DD-PBE0": -8.8, "HISS": -8.5, "HSE06, relaxed": -8.5}, "range_in_decades": 1.5}, "250 °C": {"prefactor_THz": 2.3, "log10_of_the_rate_per_second": {"r²SCAN": -3.6, "HSE06": -2.6, "DD-PBE0": -2.7, "HISS": -2.5, "HSE06, relaxed": -2.5}, "range_in_decades": 1.1}, "400 °C": {"prefactor_THz": 2.5, "log10_of_the_rate_per_second": {"r²SCAN": 0.0, "HSE06": 0.8, "DD-PBE0": 0.7, "HISS": 0.9, "HSE06, relaxed": 0.9}, "range_in_decades": 0.8}}, "notes": ["In HISS there is little or no barrier back, so the end wouldn't last.", "Much of the cell rearranges on the way, so its barrier and prefactor may depend strongly on the cell's size."]}], "barriers_of_the_other_hops_that_were_found,_in_r²SCAN_at_the_lower_cutoff_eV": [2.4]}], "note_on_the_runs": "A run of rough relaxations has up to four, with the time of all and the steps of the longest.", "run_times": ["rough r²SCAN relaxations of a search, in our DFT code, 6 runs (181 atoms): 448 to 1,398 s each on 4 vCPUs (AMD EPYC, Intel Xeon).", "rough r²SCAN bands, with their saddles and descents, in our DFT code, 41 runs (181 atoms): 246 to 6,959 s each on 4 vCPUs (AMD EPYC, AMD EPYC 9755, Intel Xeon).", "r²SCAN saddle search and single point, in our DFT code, 2 runs (181 atoms): 390 to 841 s each on 8 vCPUs (AMD EPYC, Intel Xeon).", "single points in HSE06, DD-PBE0, HISS, with the search for lower states, in our DFT code, 4 runs (181 atoms): 40 to 43 s each on one H100.", "HSE06 saddle search and single point, in our DFT code, 2 runs (181 atoms): 32 to 37 s each on one H100.", "r²SCAN relaxation and single point, in our DFT code, 2 runs (181 atoms): 255 to 257 s each on 8 vCPUs (AMD EPYC).", "HSE06 relaxation and single point, in our DFT code, 2 runs (181 atoms): 22 to 29 s each on one H100.", "the whole cell's rough r²SCAN force constants, by finite differences, in our DFT code, 3 runs (181 atoms): 232 to 240 s each on one H100."]}